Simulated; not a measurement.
{"series": "Pairs of Si on a site of Hf with a defect on a site of O in zircon-type HfSiO4, at the charge +1", "what_changes": "the partner", "about": "These values are gathered from the members' own records, and the series may have further members that aren't given here. A pair of members is compared in the methods that have both. The methods disagree on it if two put it in opposite orders, each by more than any stated margin, and it's otherwise too close to tell if one is within that margin. Signs are counted likewise. A percentage is null where the mean size is within the margin. Agreement between methods doesn't show that they're right.", "quantities": [{"quantity": "the relaxation volume with the Fermi level tied to the conduction band's edge, in Å³", "methods_and_checks": ["Plane-wave PAW DFT, from supercells' stresses, with each method on its own lattice. Against measurements, and as a share of their mean size, HSE06 missed the volumes of 12 dopants in Si, Ge, GaAs and diamond by 20% on average, the pressure shifts of 16 levels in Si, Ge, GaAs and InP by 19%, and the traceless dipoles of 6 defects in Si and diamond by 26%, with every clear sign right. Most of those levels' shifts are largely the band's own. No other host was checked, and so no oxide or nitride."], "members": [{"member": "F on a site of O", "HSE06": -2.2, "DD-r²SCAN": -2.6, "r²SCAN": -2.4}, {"member": "N on a site of O", "HSE06": -4.8, "DD-r²SCAN": -5.7, "r²SCAN": -5.4}], "agreement": {"margin": 0.7, "all methods": {"on_each_member's_sign": {"agree": 2, "disagree": 0}, "on_each_pair's_order": {"agree": 1, "disagree": 0}}, "DD-r²SCAN against HSE06": {"on_each_member's_sign": {"agree": 2, "disagree": 0}, "on_each_pair's_order": {"agree": 1, "disagree": 0}, "mean_difference": -0.65, "mean_absolute_difference_as_percent_of_the_mean_size": 18.6, "mean_absolute_difference_in_changes_between_members_as_percent_of_their_mean_size": 19.2}, "r²SCAN against HSE06": {"on_each_member's_sign": {"agree": 2, "disagree": 0}, "on_each_pair's_order": {"agree": 1, "disagree": 0}, "mean_difference": -0.4, "mean_absolute_difference_as_percent_of_the_mean_size": 11.4, "mean_absolute_difference_in_changes_between_members_as_percent_of_their_mean_size": 15.4}}}]}